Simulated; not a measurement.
{"formula": "NaBa3PaO6", "space_group": "R-3c", "property": "effective masses", "method": {"name": "r²SCAN without spin–orbit coupling or phonons, as the bare bands' conductivity masses, averaged over each edge's carriers at 300 K", "program": "The DFT code and BoltzTraP2 26.3.1"}, "notes": ["A carrier's mass is the harmonic mean over directions.", "The distance to the next band is the least at one k-point, among the states within 0.1 eV of the edge.", "A density-of-states mass gives the effective density of states at 300 K, and can lie under the conductivity mass where a band isn't parabolic.", "Values are capped at 50 mₑ. A heavier mass is only rough, and the interpolation's noise can make it far too light.", "In reality an actinide's 5f bands are much changed by spin–orbit coupling and by correlation, which are left out, so the figures for any edge that is made of them are only a rough guide.", "Coordinates of k are in the reciprocal axes of the conventional cell.", "The remaining notes are on the crystal's structure and ground state.", "Few compounds of Pa have been made, so a missing competing phase is likelier than usual.", "Where empty 5f levels set the gap, that in r²SCAN can be far narrower than a hybrid functional's, and we haven't tested it against measurement.", "With spin–orbit coupling a gap in r²SCAN is usually too narrow, so it needn't be nearer the real one than the gap without."], "caution": "Some of these results are doubtful; see the notes after them.", "structure": {"cell": {"a": 10.667, "c": 12.235}, "sites": [["Na", "6a", 0, 0, 0.25], ["Ba", "18e", 0.3436, 0, 0.25], ["Pa", "6b", 0, 0, 0], ["O", "36f", 0.029, 0.1805, 0.3971]], "relaxed_in": "r²SCAN", "starting_structure": "a guess, made by putting other elements into another crystal's structure, and relaxing or resizing it with learned potentials"}, "values": {"electron_mass_mₑ": "over 50", "electron_masses_by_direction_mₑ": {"in the ab plane": "over 50", "along c": "over 50"}, "electron_density_of_states_mass_mₑ": 32, "effective_density_of_conduction_states_at_300_K_per_cm3": 4.4e+21, "conduction_bottom_at": "zone-boundary point k = (0.5, 0.5, 0)", "distance_to_the_next_conduction_band_eV": 0.0, "hole_mass_mₑ": 6.1, "hole_masses_by_direction_mₑ": {"in the ab plane": 5.3, "along c": 8.6}, "hole_density_of_states_mass_mₑ": 13, "effective_density_of_valence_states_at_300_K_per_cm3": 1.2e+21, "valence_top_at": "near k = (0.44, 0, 0.39)", "distance_to_the_next_valence_band_eV": 0.0}, "ground_state": {"method": "r²SCAN", "program": "dft", "energy_above_hull_meV_per_atom": 0, "magnetic_order": "none"}, "notes_on_the_results": {"notes": ["Electrons, whose edge lies at the zone-boundary point k = (0.5, 0.5, 0): 300 mₑ in the ab plane and 50 along c, with a harmonic mean of 110. Their density-of-states mass, with all bands and valleys, is 31.5 mₑ. At the edge's own wavevector, the next band lies 0.04 eV higher. Among the states within 0.1 eV of the edge, that vertical distance falls to zero.", "HSE06 puts the conduction bottom near k = (0, 0, 1), so the electrons' masses may differ from these."], "on_the_method": {"known_error": "We have no test on bands as narrow as its electrons' and holes', whose masses depend strongly on the functional, and whose real carriers often hop as small polarons."}}, "run_times": {"this_property": ["r²SCAN single point with band energies, 5 runs (22 atoms, 3×3×3 k-mesh): from 10 s (bands at 23 k-points) to 25 s (bands at 320 k-points) on 16 vCPUs (AMD EPYC), summing to 88 s.", "r²SCAN single point with band energies (22 atoms, 3×3×3 k-mesh, bands at 1 k-point): 9 s on 4 vCPUs (AMD EPYC).", "BoltzTraP2, band interpolation and Boltzmann transport (22 atoms, 13 bands, 221 irreducible k-points): 5 s on 4 vCPUs (Intel Xeon).", "Together these used 24 vCPU-minutes."]}}